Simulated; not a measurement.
{"formula": "BaAcGa3O7", "space_group": "Cmm2", "property": "Bader charges", "method": {"name": "r²SCAN, with Bader's analysis of the density", "program": "our DFT code", "known_error": "In our tests on over 100 crystals, our DFT code's and VASP's mean charges of an element differed by 0.01 e in the median, and by about 0.3 e at most, in perchlorates, where our DFT code's match a calculation with all the electrons."}, "notes": ["Sites are numbered by element in the order of the structure's list, and are given only where an element's atoms differ by 0.05 e or more.", "A Bader charge is not an oxidation state: in a salt it's usually smaller, and in an alloy it also counts how the atoms share the space.", "Our own script averages the atoms' charges, and gives any maximum of the density on a bond between two like atoms of a non-metal or metalloid to those atoms.", "The values leave out spin–orbit coupling.", "The remaining notes are on the crystal's structure and ground state.", "The gap in r²SCAN is typically 20 to 30% too narrow, by our tests."], "values": {"mean_charges_e": {"Ba": 1.62, "Ga": 1.89, "Ac": 2.35, "O": -1.38}, "charges_of_unlike_sites_e": {"Ga1": 1.92, "Ga2": 1.88, "Ga3": 1.87}, "mean_basin_volumes_Å3": {"Ba": 24.1, "Ga": 9.1, "Ac": 22.2, "O": 16.0}}, "structure": {"cell": {"a": 11.652, "b": 11.628, "c": 5.487}, "sites": [["Ba", "4e", 0, 0.1622, 0], ["Ga", "4c", 0.25, 0.25, 0.4957], ["Ga", "4d", 0.1445, 0, 0.524], ["Ga", "4e", 0, 0.3591, 0.462], ["Ac", "4d", 0.3362, 0, 0.9847], ["O", "2a", 0, 0, 0.6516], ["O", "2b", 0, 0.5, 0.3023], ["O", "4d", 0.1514, 0, 0.197], ["O", "4e", 0, 0.371, 0.7908], ["O", "8f", 0.1277, 0.2967, 0.3058], ["O", "8f", 0.2131, 0.124, 0.6886]], "relaxed_in": "r²SCAN", "starting_structure": "a guess, made by putting other elements into another crystal's structure, and relaxing or resizing it with learned potentials"}, "ground_state": {"method": "r²SCAN", "program": "our DFT code", "energy_above_hull_meV_per_atom": 0, "magnetic_order": "none"}, "run_times": {"this_property": ["Our DFT code, r²SCAN single point with Bader charges (24 atoms, 128 k-points): 24 s on 16 vCPUs (Intel Xeon)."]}}